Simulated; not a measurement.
{"formula": "K3NiH5", "space_group": "P4/mbm", "property": "Bader charges", "method": {"name": "r²SCAN, with Bader's analysis of the density", "program": "our DFT code", "known_error": "In our tests on over 100 crystals, our DFT code's and VASP's mean charges of an element differed by 0.01 e in the median, and by about 0.3 e at most, in perchlorates, where our DFT code's match a calculation with all the electrons."}, "notes": ["Sites are numbered by element in the order of the structure's list, and are given only where an element's atoms differ by 0.05 e or more.", "A Bader charge is not an oxidation state: in a salt it's usually smaller, and in an alloy it also counts how the atoms share the space.", "Our own script averages the atoms' charges, and gives any maximum of the density on a bond between two like atoms of a non-metal or metalloid to those atoms.", "The remaining notes are on the crystal's structure and ground state.", "The gap in r²SCAN is typically 20 to 30% too narrow, by our tests."], "structure": {"cell": {"a": 7.233, "c": 5.64}, "sites": [["K", "2a", 0, 0, 0], ["K", "4h", 0.1823, 0.6823, 0.5], ["Ni", "2d", 0, 0.5, 0], ["H", "2b", 0, 0, 0.5], ["H", "8k", 0.3937, 0.8937, 0.1895]], "relaxed_in": "r²SCAN", "starting_structure": "a guess, made by putting other elements into another crystal's structure, and relaxing or resizing it with learned potentials"}, "values": {"mean_charges_e": {"K": 0.8, "Ni": 0.2, "H": -0.52}, "charges_of_unlike_sites_e": {"H1": -0.76, "H2": -0.46}, "mean_basin_volumes_Å3": {"K": 21.8, "Ni": 20.0, "H": 12.4}}, "ground_state": {"method": "r²SCAN", "program": "our DFT code", "energy_above_hull_meV_per_atom": 9, "magnetic_order": "none"}, "run_times": {"this_property": ["Our DFT code, r²SCAN single point with Bader charges (18 atoms, 175 k-points): 17 s on 4 vCPUs (Intel Xeon)."]}}